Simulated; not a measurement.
{"subject": "Diffusion of S in place of Ru, with one Ru vacancy, along the Σ3 (112)[1-10] symmetric tilt boundary of RuAl (CsCl type)", "series": ["Vacancies, alone or with a guest, diffusing along the Σ3 (112)[1-10] symmetric tilt boundary of RuAl (CsCl type), in which the moving element changes", "Diffusion of S in place of Ru, with one Ru vacancy, along grain boundaries of RuAl (CsCl type), in which the boundary changes"], "method": "Plane-wave PAW r²SCAN, at a cutoff of 450 eV, with no spin–orbit coupling, zero-point energy, tunnelling or entropy. The periodic cell has 176 sites and one defect, 9.9 Å from its images. Its size is fixed, as are the atoms at its second boundary, 13.5 Å away. The perfect crystal's cell has 128 sites, and meshes that are about as dense. The perfect crystal's lowest form was also relaxed in r²SCAN in a cell of 432 sites. That changes its lowest energy by -0.22 eV in r²SCAN, and the segregation energies count from there. PBEsol and RPBE take r²SCAN's change. The perfect crystal's barriers are still the smaller cell's. A learned potential proposed the defect's forms and the hops between them, some of several atoms at once, within about 4.5 Å of the boundary. An optimiser of ours then relaxed on r²SCAN's forces the forms that might be lowest, and the forms and saddles of the lowest routes, aiming at 0.03 eV/Å, on 4 k-points and with a Gaussian smearing of 0.25 eV. Those runs had no spin. It passed by those of the host's hops that the potential, corrected by the case's DFT results, put about 0.3 eV or more under their route's top. For some lesser hop it found only a path that stays under the route's top, and no saddle. Hops in which atoms pass from site to site in a ring round the cell, or that take an antisite about half its width from the rest of the defect, were left out. Each relaxed hop was traced from end to end, in steps that move no atom by more than about 1 Å, so a short one may have no points but its ends and its top. No frequencies were calculated. Each energy is a single point on 24 k-points, with a search for lower electronic states, extrapolated from a smearing of 0.15 eV. There the program solves a few k-points and interpolates to the rest, and the search's trials take a coarser mesh. The other methods are such single points on r²SCAN's deciding structures, on 24 k-points, scaled to their own volume of RuAl: PBEsol (360 eV, lengths × 0.9975) and RPBE (360 eV, lengths × 1.0131). Lengths, charges and moments are r²SCAN's. A route is a chain of hops that carries S on without end, at least partly along the named direction, and its migration barrier is its highest point over that defect's lowest form. A guest and its vacancy or extra atom travel together, within about half the cell's width, so routes on which they part are left out. Of the host's atoms only Ru was sent from site to site, so forms and routes with antisites weren't sought, though any that turned up count. They could raise or lower the barrier. Each migration barrier counts from the lowest state in its own cell, so where the boundary binds the mover it can have a higher one than the crystal and still carry more.", "known_errors": "In random cases without a gap, a second search, twice as hard and on another potential, changed the easiest direction's value by 0.03 eV on average (2% of the mean value), and by over 0.1 eV in 4 of 32, and the other direction's by 0.02 eV on average (1% of the mean value), and by over 0.1 eV in 3 of 32. In tests, mostly of metals' grain boundaries, a new search in a cell of about twice the area changed the easiest direction's value by 0.15 eV on average (8% of the mean value), and by over 0.1 eV in 7 of 12, and the other direction's by 0.13 eV on average (6% of the mean value), and by over 0.1 eV in 3 of 11. One ordered boundary or interface at 0 K isn't a real one, which is more disordered and has many routes. ", "lab_check": "Too few measurements could be compared to pass or fail our migration barriers in conducting compounds. The mean error of r²SCAN was 1.56 eV for 3 loosely measured activation energies of guests in films of TiN (205% of their size, with all of ours too high). Such measurements disagree widely, and a film may have open gaps between its grains.", "clean_boundary": {"method": "r²SCAN", "crystal": "CsCl type", "sigma": 3, "disorientation_deg": 60.0, "energy_J_m2": 0.633, "excess_volume_A": 0.14, "work_of_separation_J_m2": 4.86, "roomiest_hole_radius_A": 1.87, "roomiest_hole_radius_in_the_bulk_A": 1.67, "repeat_in_coincidence_cells": 1, "found_by": "A search of 1,492 trials on interatomic potentials, ranked by the learned PET-MAD, varied the grains' slide, the boundary's number of atoms and its repeat, at the crystal's composition. r²SCAN relaxed the lowest candidates, and this is the lowest of those that ended soundly, or the simplest that ties with it."}, "doubts": ["Some of these results are doubtful; see the notes after them."], "in_the_perfect_crystal": [{"defect": "S in place of Ru, with one Ru vacancy", "searched": {"PET-MAD": {"starts": 22, "forms": 6, "paths": 66}, "r²SCAN": {"forms": 5, "paths": 2, "further_tops_looked_at": 7}}, "forms": [{"form": "A", "S": {"neighbours_A": {"Ru": [2.27, 2.31, 2.39, 2.4, 2.42, 2.43]}, "next_atom_beyond_those_A": 2.86, "Voronoi_volume_A3": 13.4, "from_the_nearest_Ru_site_A": 2.28, "Bader_charge_e": -0.65}, "antisites": ["Al on Ru, 3.0 Å from the empty site", "S on Al, 2.6 Å from the empty site"], "element_of_the_empty_site": "Ru", "emptiest_Ru_site_before_it_was_emptied": {"neighbours_A": {"Al": [2.58, 2.58, 2.58, 2.58, 2.58, 2.58, 2.58, 2.58], "Ru": [2.98, 2.98, 2.98, 2.98, 2.98, 2.98]}, "next_atom_beyond_those_A": 4.22, "Voronoi_volume_A3": 13.3}, "nearest_atom_to_that_site_now_A": 2.59, "S_to_that_A": 2.82, "host_atoms_well_off_their_sites": 1, "over_the_lowest_form_eV": {"r²SCAN": 0.0}}, {"form": "B", "S": {"neighbours_A": {"Ru": [2.28, 2.34, 2.34, 2.36, 2.48, 2.48]}, "next_atom_beyond_those_A": 2.82, "Voronoi_volume_A3": 13.2, "from_the_nearest_Ru_site_A": 2.34, "Bader_charge_e": -0.66}, "antisites": ["Al on Ru, 4.2 Å from the empty site", "S on Al, 2.6 Å from the empty site"], "element_of_the_empty_site": "Ru", "emptiest_Ru_site_before_it_was_emptied": {"neighbours_A": {"Al": [2.58, 2.58, 2.58, 2.58, 2.58, 2.58, 2.58, 2.58], "Ru": [2.98, 2.98, 2.98, 2.98, 2.98, 2.98]}, "next_atom_beyond_those_A": 4.22, "Voronoi_volume_A3": 13.3}, "nearest_atom_to_that_site_now_A": 0.03, "S_to_that_A": 2.84, "host_atoms_well_off_their_sites": 1, "over_the_lowest_form_eV": {"r²SCAN": 0.24}}, {"form": "C", "S": {"neighbours_A": {"Al": [2.32, 2.59, 2.59, 2.69, 2.86, 2.94, 2.95], "Ru": [2.51, 2.58, 2.59]}, "next_atom_beyond_those_A": 3.23, "Voronoi_volume_A3": 14.3, "from_the_nearest_Ru_site_A": 0.6, "Bader_charge_e": -1.22}, "emptiest_Ru_site_before_it_was_emptied": {"neighbours_A": {"Al": [2.58, 2.58, 2.58, 2.58, 2.58, 2.58, 2.58, 2.58], "Ru": [2.98, 2.98, 2.98, 2.98, 2.98, 2.98]}, "next_atom_beyond_those_A": 4.22, "Voronoi_volume_A3": 13.3}, "nearest_atom_to_that_site_now_A": 2.47, "S_to_that_A": 4.32, "over_the_lowest_form_eV": {"r²SCAN": 0.98}}], "main_hops": [{"hop": 1, "between_forms": ["B", "C"], "atoms_that_move_A": [["S", 2.98], ["Al", 2.57]], "S_at_the_top": {"neighbours_A": {"Ru": [2.31, 2.43, 2.43], "Al": [2.35, 2.57, 2.58, 2.68]}, "next_atom_beyond_those_A": 3.14, "Voronoi_volume_A3": 14.7, "Bader_charge_e": -1.11}, "top_over_its_two_ends_eV": {"r²SCAN": [1.44, 0.71]}, "top_over_the_lowest_form_eV": {"r²SCAN": 1.68}}, {"hop": 2, "between_forms": ["A", "A"], "atoms_that_move_A": [["Al", 3.36]], "Al_at_the_top": {"neighbours_A": {"S": [2.31], "Al": [2.47, 2.47, 2.65], "Ru": [2.89, 2.9, 2.9, 2.9]}, "next_atom_beyond_those_A": 3.53, "Voronoi_volume_A3": 18.1, "Bader_charge_e": 0.52, "moment_muB": 0.01}, "top_over_its_two_ends_eV": {"r²SCAN": [2.17, 2.17]}, "top_over_the_lowest_form_eV": {"r²SCAN": 2.17}}], "lowest_route_in_any_direction": {"hops_in_a_repeat": 9, "repeat_A": 2.99, "highest_hop": 2, "migration_barrier_eV": {"r²SCAN": 2.17, "PBEsol": 2.06, "RPBE": 1.96}}}], "at_the_boundary": [{"defect": "S in place of Ru, with one Ru vacancy", "searched": {"PET-MAD": {"starts": 76, "forms": 118, "paths": 755}, "r²SCAN": {"forms": 41, "paths": 23, "further_tops_looked_at": 19}}, "forms": [{"form": "A", "S": {"height_A": 1.52, "neighbours_A": {"Ru": [2.27, 2.3, 2.31, 2.37, 2.6], "Al": [2.75, 2.79]}, "next_atom_beyond_those_A": 2.9, "Voronoi_volume_A3": 13.7, "from_the_nearest_Ru_site_A": 2.3, "Bader_charge_e": -0.75, "moment_muB": 0.0}, "antisites": ["Al on Ru, 2.9 Å from the empty site", "S on Al, 2.7 Å from the empty site"], "element_of_the_empty_site": "Ru", "emptiest_Ru_site_before_it_was_emptied": {"height_A": 0.0, "neighbours_A": {"Al": [2.56, 2.6, 2.63, 2.63, 2.68, 2.68, 2.68, 2.68], "Ru": [2.94, 2.94, 2.94, 2.94, 3.07, 3.07]}, "next_atom_beyond_those_A": 4.13, "Voronoi_volume_A3": 14.0}, "nearest_atom_to_that_site_now_A": 2.55, "S_to_that_A": 2.94, "host_atoms_well_off_their_sites": 1, "over_the_lowest_form_eV": {"r²SCAN": 0.0}}, {"form": "B", "S": {"height_A": 1.53, "neighbours_A": {"Ru": [2.25, 2.28, 2.33, 2.39, 2.58], "Al": [2.82]}, "next_atom_beyond_those_A": 2.86, "Voronoi_volume_A3": 14.0, "from_the_nearest_Ru_site_A": 2.32, "Bader_charge_e": -0.71}, "antisites": ["Al on Ru, 4.3 Å from the empty site", "S on Al, 2.7 Å from the empty site"], "element_of_the_empty_site": "Ru", "emptiest_Ru_site_before_it_was_emptied": {"height_A": 0.0, "neighbours_A": {"Al": [2.56, 2.6, 2.63, 2.63, 2.68, 2.68, 2.68, 2.68], "Ru": [2.94, 2.94, 2.94, 2.94, 3.07, 3.07]}, "next_atom_beyond_those_A": 4.13, "Voronoi_volume_A3": 14.0}, "nearest_atom_to_that_site_now_A": 2.54, "S_to_that_A": 2.79, "host_atoms_well_off_their_sites": 1, "over_the_lowest_form_eV": {"r²SCAN": 0.06}}, {"form": "C", "S": {"height_A": 1.35, "neighbours_A": {"Ru": [2.23, 2.36, 2.37, 2.46, 2.56], "Al": [2.75, 2.82]}, "next_atom_beyond_those_A": 2.97, "Voronoi_volume_A3": 14.7, "from_the_nearest_Ru_site_A": 2.33}, "antisites": ["Al on Ru, 3.0 Å from the empty site", "S on Al, 2.5 Å from the empty site"], "element_of_the_empty_site": "Ru", "emptiest_Ru_site_before_it_was_emptied": {"height_A": 2.46, "neighbours_A": {"Al": [2.54, 2.54, 2.56, 2.58, 2.59, 2.6, 2.6, 2.62], "Ru": [2.97, 2.97, 2.99, 3.04, 3.04, 3.07]}, "next_atom_beyond_those_A": 4.13, "Voronoi_volume_A3": 13.3}, "nearest_atom_to_that_site_now_A": 2.42, "S_to_that_A": 2.71, "host_atoms_well_off_their_sites": 1, "over_the_lowest_form_eV": {"r²SCAN": 0.19}}, {"form": "D", "S": {"height_A": 0.01, "neighbours_A": {"Al": [2.34, 2.34], "Ru": [2.37, 2.37]}, "next_atom_beyond_those_A": 2.86, "Voronoi_volume_A3": 17.5, "from_the_nearest_Ru_site_A": 1.47, "Bader_charge_e": -1.38}, "emptiest_Ru_site_before_it_was_emptied": {"height_A": 1.26, "neighbours_A": {"Ru": [2.51, 2.94, 2.94, 2.97, 2.97, 3.0], "Al": [2.57, 2.61, 2.61, 2.61, 2.64, 2.64, 2.65]}, "next_atom_beyond_those_A": 3.66, "Voronoi_volume_A3": 13.6}, "nearest_atom_to_that_site_now_A": 1.49, "S_to_that_A": 1.49, "over_the_lowest_form_eV": {"r²SCAN": 0.27}}, {"form": "E", "S": {"height_A": 1.09, "neighbours_A": {"Ru": [2.32, 2.43, 2.62], "Al": [2.45, 2.5, 2.65, 2.82, 2.95]}, "next_atom_beyond_those_A": 3.02, "Voronoi_volume_A3": 14.6, "from_the_nearest_Ru_site_A": 0.52, "Bader_charge_e": -1.16}, "emptiest_Ru_site_before_it_was_emptied": {"height_A": 0.0, "neighbours_A": {"Al": [2.56, 2.6, 2.63, 2.63, 2.68, 2.68, 2.68, 2.68], "Ru": [2.94, 2.94, 2.94, 2.94, 3.07, 3.07]}, "next_atom_beyond_those_A": 4.13, "Voronoi_volume_A3": 14.0}, "nearest_atom_to_that_site_now_A": 2.59, "S_to_that_A": 3.21, "over_the_lowest_form_eV": {"r²SCAN": 0.36}}, {"form": "F", "S": {"height_A": 1.31, "neighbours_A": {"Ru": [2.41, 2.56, 2.73], "Al": [2.53, 2.61, 2.67, 2.76, 2.77, 2.84, 2.91]}, "next_atom_beyond_those_A": 3.12, "Voronoi_volume_A3": 14.6, "from_the_nearest_Ru_site_A": 0.34, "Bader_charge_e": -1.19}, "emptiest_Ru_site_before_it_was_emptied": {"height_A": 0.0, "neighbours_A": {"Al": [2.56, 2.6, 2.63, 2.63, 2.68, 2.68, 2.68, 2.68], "Ru": [2.94, 2.94, 2.94, 2.94, 3.07, 3.07]}, "next_atom_beyond_those_A": 4.13, "Voronoi_volume_A3": 14.0}, "nearest_atom_to_that_site_now_A": 2.57, "S_to_that_A": 3.08, "over_the_lowest_form_eV": {"r²SCAN": 0.39}}, {"form": "G", "S": {"height_A": 1.1, "neighbours_A": {"Ru": [2.33, 2.42, 2.49], "Al": [2.45, 2.46, 2.71, 2.76, 2.92]}, "next_atom_beyond_those_A": 3.11, "Voronoi_volume_A3": 14.2, "from_the_nearest_Ru_site_A": 0.61, "Bader_charge_e": -1.12}, "emptiest_Ru_site_before_it_was_emptied": {"height_A": 1.26, "neighbours_A": {"Ru": [2.51, 2.94, 2.94, 2.97, 2.97, 3.0], "Al": [2.57, 2.61, 2.61, 2.61, 2.64, 2.64, 2.65]}, "next_atom_beyond_those_A": 3.66, "Voronoi_volume_A3": 13.6}, "nearest_atom_to_that_site_now_A": 2.31, "S_to_that_A": 4.33, "over_the_lowest_form_eV": {"r²SCAN": 0.66}}, {"form": "H", "S": {"height_A": 0.89, "neighbours_A": {"Ru": [2.23, 2.42, 2.48], "Al": [2.39]}, "next_atom_beyond_those_A": 2.76, "Voronoi_volume_A3": 14.4, "from_the_nearest_Ru_site_A": 0.62, "Bader_charge_e": -1.06}, "emptiest_Ru_site_before_it_was_emptied": {"height_A": 2.46, "neighbours_A": {"Al": [2.54, 2.54, 2.56, 2.58, 2.59, 2.6, 2.6, 2.62], "Ru": [2.97, 2.97, 2.99, 3.04, 3.04, 3.07]}, "next_atom_beyond_those_A": 4.13, "Voronoi_volume_A3": 13.3}, "nearest_atom_to_that_site_now_A": 2.47, "S_to_that_A": 3.39, "over_the_lowest_form_eV": {"r²SCAN": 0.73}}, {"form": "I", "S": {"height_A": 1.13, "neighbours_A": {"Ru": [2.34, 2.45, 2.54], "Al": [2.41, 2.44, 2.67, 2.79, 2.9]}, "next_atom_beyond_those_A": 3.12, "Voronoi_volume_A3": 14.1, "from_the_nearest_Ru_site_A": 0.6, "Bader_charge_e": -1.16}, "emptiest_Ru_site_before_it_was_emptied": {"height_A": 1.26, "neighbours_A": {"Ru": [2.51, 2.94, 2.94, 2.97, 2.97, 3.0], "Al": [2.57, 2.61, 2.61, 2.61, 2.64, 2.64, 2.65]}, "next_atom_beyond_those_A": 3.66, "Voronoi_volume_A3": 13.6}, "nearest_atom_to_that_site_now_A": 2.45, "S_to_that_A": 4.8, "over_the_lowest_form_eV": {"r²SCAN": 0.85}}, {"form": "J", "S": {"height_A": 1.9, "neighbours_A": {"Al": [2.34, 2.41], "Ru": [2.47, 2.49]}, "next_atom_beyond_those_A": 2.75, "Voronoi_volume_A3": 15.0, "from_the_nearest_Ru_site_A": 0.63, "Bader_charge_e": -1.36}, "emptiest_Ru_site_before_it_was_emptied": {"height_A": 1.26, "neighbours_A": {"Ru": [2.51, 2.94, 2.94, 2.97, 2.97, 3.0], "Al": [2.57, 2.61, 2.61, 2.61, 2.64, 2.64, 2.65]}, "next_atom_beyond_those_A": 3.66, "Voronoi_volume_A3": 13.6}, "nearest_atom_to_that_site_now_A": 2.38, "S_to_that_A": 3.04, "over_the_lowest_form_eV": {"r²SCAN": 1.54}}], "main_hops": [{"hop": 1, "between_forms": ["E", "D"], "atoms_that_move_A": [["Ru", 3.01], ["S", 1.39]], "S_at_the_top": {"height_A": 1.2, "neighbours_A": {"Ru": [2.31, 2.41, 2.61], "Al": [2.42, 2.51, 2.56]}, "next_atom_beyond_those_A": 2.91, "Voronoi_volume_A3": 14.2, "Bader_charge_e": -1.18}, "top_over_its_two_ends_eV": {"r²SCAN": [1.74, 1.83]}, "top_over_the_lowest_form_eV": {"r²SCAN": 2.1}}, {"hop": 2, "between_forms": ["one that isn't listed", "one that isn't listed"], "atoms_that_move_A": [["Al", 2.55]], "Al_at_the_top": {"height_A": 1.78, "neighbours_A": {"Ru": [2.45, 2.45, 2.46, 2.96], "Al": [2.54, 2.61], "S": [2.87]}, "next_atom_beyond_those_A": 3.08, "Voronoi_volume_A3": 16.3, "Bader_charge_e": 1.73}, "top_over_the_lowest_form_eV": {"r²SCAN": 2.29}}, {"hop": 3, "between_forms": ["G", "F"], "atoms_that_move_A": [["Ru", 3.05]], "Ru_at_the_top": {"height_A": 0.74, "neighbours_A": {"Al": [2.36, 2.39, 2.46, 2.8], "Ru": [2.48]}, "next_atom_beyond_those_A": 3.19, "Voronoi_volume_A3": 17.7, "Bader_charge_e": -1.39, "moment_muB": 0.43}, "top_over_its_two_ends_eV": {"r²SCAN": [1.71, 1.98]}, "top_over_the_lowest_form_eV": {"r²SCAN": 2.37}}, {"hop": 4, "between_forms": ["one that isn't listed", "A"], "atoms_that_move_A": [["Ru", 2.98]], "Ru_at_the_top": {"height_A": 1.31, "neighbours_A": {"S": [2.24], "Al": [2.38, 2.43, 2.57]}, "next_atom_beyond_those_A": 3.0, "Voronoi_volume_A3": 18.1, "Bader_charge_e": -1.11}, "top_over_the_lowest_form_eV": {"r²SCAN": 2.42}}, {"hop": 5, "between_forms": ["B", "one that isn't listed"], "atoms_that_move_A": [["Ru", 3.0]], "Ru_at_the_top": {"height_A": 0.77, "neighbours_A": {"Al": [2.36, 2.37, 2.46], "Ru": [2.56], "S": [2.85]}, "next_atom_beyond_those_A": 3.17, "Voronoi_volume_A3": 18.0, "Bader_charge_e": -1.13}, "top_over_the_lowest_form_eV": {"r²SCAN": 2.45}}, {"hop": 6, "between_forms": ["I", "H"], "atoms_that_move_A": [["Ru", 2.95], ["S", 0.83]], "S_at_the_top": {"height_A": 0.82, "neighbours_A": {"Ru": [2.22, 2.39, 2.39], "Al": [2.42]}, "next_atom_beyond_those_A": 2.75, "Voronoi_volume_A3": 14.0, "Bader_charge_e": -1.03}, "top_over_its_two_ends_eV": {"r²SCAN": [1.63, 1.74]}, "top_over_the_lowest_form_eV": {"r²SCAN": 2.48}}, {"hop": 7, "between_forms": ["C", "J"], "atoms_that_move_A": [["Al", 3.0], ["S", 2.75]], "S_at_the_top": {"height_A": 2.06, "neighbours_A": {"Al": [2.28, 2.36], "Ru": [2.42, 2.42]}, "next_atom_beyond_those_A": 2.69, "Voronoi_volume_A3": 14.8, "Bader_charge_e": -1.41, "moment_muB": 0.0}, "top_over_its_two_ends_eV": {"r²SCAN": [2.31, 0.96]}, "top_over_the_lowest_form_eV": {"r²SCAN": 2.5}}], "lowest_route_along_[1-10]": {"hops_in_a_repeat": 12, "repeat_A": {"[1-10]": 4.22, "[11-1]": 0.0}, "highest_hop": 3, "migration_barrier_eV": {"r²SCAN": 2.37, "PBEsol": 2.43, "RPBE": 2.14}}, "lowest_route_along_[11-1]": {"hops_in_a_repeat": 18, "repeat_A": {"[1-10]": 0.0, "[11-1]": 5.17}, "highest_hop": 7, "migration_barrier_eV": {"r²SCAN": 2.5, "PBEsol": 2.43, "RPBE": 2.14}}}], "result": {"in the perfect crystal": {"migration_barrier_eV": {"r²SCAN": 2.17, "PBEsol": 2.06, "RPBE": 1.96}}, "along [1-10]": {"migration_barrier_eV": {"r²SCAN": 2.37, "PBEsol": 2.43, "RPBE": 2.14}}, "along [11-1]": {"migration_barrier_eV": {"r²SCAN": 2.5, "PBEsol": 2.43, "RPBE": 2.14}}, "segregation_energy_eV_negative_if_bound": {"r²SCAN": -0.73, "PBEsol": -0.8, "RPBE": -0.77}, "easiest_top_over_the_lowest_state_in_the_perfect_crystal_eV": {"r²SCAN": 1.64, "PBEsol": 1.63, "RPBE": 1.37}, "easiest_direction_less_the_perfect_crystal_eV": {"r²SCAN": 0.2, "PBEsol": 0.37, "RPBE": 0.18}, "agreement": "The methods agree on the sign. In r²SCAN, PBEsol and RPBE the migration barrier is higher along the boundary. They span 0.19 eV, or 51% of the largest.", "with_the_segregation_energy_counted": {"about": "That difference plus the segregation energy is the change in the activation energy of the flux that this defect carries, while it's dilute and in equilibrium with the perfect crystal. A strongly bound one soon fills its sites, and then gains less. Another defect may carry more.", "easiest_direction_less_the_perfect_crystal_eV": {"r²SCAN": -0.53, "PBEsol": -0.43, "RPBE": -0.59}, "agreement": "The methods agree on the sign. In r²SCAN, PBEsol and RPBE that flux has a lower activation energy along the boundary. They span 0.16 eV, or 27% of the largest."}, "log10_rates": {"about": "The common logarithm of (kT/h) exp(−E/kT), per second, with that migration barrier as E. The prefactor is assumed, and entropies and correlation are left out, so it may be off by a few powers of ten. It's for a defect that is already there.", "at_100_C": {"easiest direction": {"r²SCAN": -19.1, "PBEsol": -19.9, "RPBE": -16.0, "spread": 3.9}, "perfect crystal": {"r²SCAN": -16.4, "PBEsol": -14.9, "RPBE": -13.6, "spread": 2.8}}, "at_400_C": {"easiest direction": {"r²SCAN": -4.6, "PBEsol": -5.0, "RPBE": -2.9, "spread": 2.1}, "perfect crystal": {"r²SCAN": -3.1, "PBEsol": -2.3, "RPBE": -1.5, "spread": 1.6}}}}, "structures": {"of": "S in place of Ru, with one Ru vacancy, at the boundary, relaxed in r²SCAN", "cell_A": [[8.4373, 5.1668, 0.0], [-8.4373, 5.1668, 0.0], [0.0, 0.0, 27.0687]], "boundary_at_z_A": 13.53, "symbols": "Al Al Al Al Al Al Al Al Al Al Al Al Ru Ru Ru Ru Ru Ru Ru Ru Ru Ru Ru Ru Al Al Al Al Al Al Al Al Al Al Al Al Al Al Al Al Al Al Al Al Al Al Al Al Al Al Al Al Al Al Al Al Al Al Al Al Al Al Al Al Al Al Al Al Al Al Al Al Al Al Al Al Al Al Al Al Al Al Al Al Al Al Al Al Al Al Al Al Al Al Al Al Al Al Al Al Ru Ru Ru Ru Ru Ru Ru Ru Ru Ru Ru Ru Ru Ru Ru Ru Ru Ru Ru Ru Ru Ru Ru Ru Ru Ru Ru Ru Ru Ru Ru Ru Ru Ru Ru Ru Ru Ru Ru Ru Ru Ru Ru Ru Ru Ru Ru Ru Ru Ru Ru Ru Ru Ru Ru Ru Ru Ru Ru Ru Ru Ru Ru Ru Ru Ru Ru Ru Ru Ru Ru Ru Ru Ru S", "lowest_form_A": [[-3.16, 6.12, 0.0], [-1.06, 7.74, 1.36], [-1.06, 7.74, 25.71], [1.06, 0.95, 0.0], [3.16, 2.57, 1.36], [3.16, 2.57, 25.71], [1.06, 6.12, 0.0], [3.16, 7.74, 1.36], [3.16, 7.74, 25.71], [5.27, 6.12, 0.0], [7.38, 7.74, 1.36], [7.38, 7.74, 25.71], [-3.16, 8.68, 0.0], [-1.06, 10.3, 1.26], [-1.06, 10.3, 25.81], [1.06, 3.52, 0.0], [3.16, 5.14, 1.26], [3.16, 5.14, 25.81], [1.06, 8.68, 0.0], [3.16, 10.3, 1.26], [3.16, 10.3, 25.81], [5.27, 8.68, 0.0], [7.38, 10.3, 1.26], [7.38, 10.3, 25.81], [-3.16, 9.44, 2.52], [-1.05, 6.05, 3.75], [-3.16, 7.75, 4.92], [-1.05, 9.5, 6.18], [-3.15, 6.03, 7.35], [-1.03, 7.78, 8.63], [-3.14, 9.5, 9.8], [-1.22, 6.07, 10.96], [-3.21, 7.79, 12.14], [-1.11, 9.48, 13.6], [-3.21, 7.75, 14.94], [-1.06, 6.05, 16.03], [-3.18, 9.45, 17.28], [-1.06, 7.75, 18.46], [-3.18, 6.01, 19.71], [-1.06, 9.48, 20.9], [-3.17, 7.73, 22.15], [-1.06, 6.04, 23.32], [-3.17, 9.43, 24.55], [1.06, 4.27, 2.52], [3.16, 0.88, 3.74], [1.06, 2.57, 4.91], [3.18, 4.34, 6.16], [1.07, 0.86, 7.37], [3.15, 2.62, 8.6], [1.06, 4.28, 9.69], [3.16, 0.92, 11.02], [1.07, 2.5, 12.21], [3.22, 4.22, 13.6], [1.04, 2.58, 14.91], [3.14, 0.89, 16.07], [1.02, 4.29, 17.27], [3.15, 2.58, 18.46], [1.04, 0.84, 19.71], [3.15, 4.32, 20.9], [1.04, 2.56, 22.15], [3.16, 0.87, 23.32], [1.05, 4.26, 24.55], [1.06, 9.44, 2.52], [3.17, 6.05, 3.74], [1.06, 7.74, 4.92], [3.17, 9.5, 6.17], [1.07, 6.03, 7.37], [3.17, 7.78, 8.62], [1.07, 9.53, 9.7], [3.36, 6.07, 10.92], [1.12, 5.25, 12.26], [3.18, 9.44, 13.6], [1.04, 7.75, 14.9], [3.15, 6.06, 16.01], [1.05, 9.45, 17.28], [3.15, 7.75, 18.45], [1.04, 6.01, 19.7], [3.15, 9.48, 20.9], [1.05, 7.73, 22.15], [3.16, 6.04, 23.32], [1.05, 9.43, 24.55], [5.28, 9.44, 2.51], [7.39, 6.05, 3.75], [5.28, 7.74, 4.92], [7.38, 9.5, 6.16], [5.28, 6.03, 7.36], [7.42, 7.8, 8.6], [5.31, 9.51, 9.79], [7.4, 6.08, 11.03], [5.32, 7.78, 12.17], [7.36, 9.44, 13.59], [5.24, 7.72, 14.88], [7.37, 6.06, 16.05], [5.26, 9.44, 17.29], [7.36, 7.76, 18.45], [5.26, 6.0, 19.7], [7.37, 9.48, 20.9], [5.27, 7.73, 22.15], [7.38, 6.04, 23.32], [5.27, 9.43, 24.55], [-3.16, 6.85, 2.46], [-1.05, 8.63, 3.74], [-3.16, 10.34, 4.93], [-1.04, 6.92, 6.17], [-3.15, 8.61, 7.37], [-1.03, 5.21, 8.59], [-3.19, 6.94, 9.77], [-3.2, 5.21, 12.3], [-0.96, 8.6, 11.16], [-3.18, 5.18, 14.82], [-1.07, 8.63, 15.99], [-3.17, 6.86, 17.28], [-1.07, 5.17, 18.47], [-3.18, 8.59, 19.71], [-1.07, 6.9, 20.9], [-3.17, 10.32, 22.14], [-1.06, 8.61, 23.33], [-3.17, 6.84, 24.62], [1.06, 1.68, 2.45], [3.17, 3.46, 3.74], [1.06, 5.17, 4.93], [3.17, 1.75, 6.16], [1.06, 3.45, 7.33], [3.19, 0.02, 8.61], [1.06, 1.74, 9.81], [3.1, 3.55, 11.11], [3.17, 1.67, 13.55], [1.03, -0.0, 14.82], [3.14, 3.47, 16.02], [1.03, 1.7, 17.29], [3.15, -0.01, 18.47], [1.04, 3.42, 19.7], [3.15, 1.73, 20.9], [1.05, 5.15, 22.14], [3.16, 3.45, 23.33], [1.05, 1.68, 24.61], [1.06, 6.85, 2.45], [3.17, 8.62, 3.74], [1.06, 10.33, 4.94], [3.17, 6.92, 6.17], [1.06, 8.6, 7.36], [3.17, 5.2, 8.6], [1.06, 6.86, 10.01], [3.15, 8.64, 11.11], [1.05, -0.06, 12.25], [3.03, 6.83, 13.41], [1.05, 5.18, 14.78], [3.16, 8.63, 16.0], [1.04, 6.87, 17.26], [3.15, 5.16, 18.46], [1.04, 8.59, 19.7], [3.16, 6.9, 20.9], [1.05, 10.32, 22.14], [3.16, 8.61, 23.33], [1.05, 6.84, 24.61], [5.27, 6.85, 2.46], [7.38, 8.62, 3.73], [5.28, 10.34, 4.92], [7.39, 6.91, 6.17], [5.28, 8.62, 7.37], [7.39, 5.19, 8.61], [5.34, 6.95, 9.78], [7.46, 8.75, 11.14], [5.31, 5.2, 12.27], [7.4, 6.86, 13.54], [5.26, 5.18, 14.83], [7.35, 8.65, 15.99], [5.25, 6.87, 17.27], [7.37, 5.16, 18.47], [5.26, 8.59, 19.71], [7.37, 6.9, 20.9], [5.26, 10.32, 22.14], [7.38, 8.61, 23.33], [5.27, 6.84, 24.61], [1.17, 7.99, 12.01]], "top_of_the_easiest_route_A": [[-3.16, 6.12, 0.0], [-1.06, 7.74, 1.36], [-1.06, 7.74, 25.71], [1.06, 0.95, 0.0], [3.16, 2.57, 1.36], [3.16, 2.57, 25.71], [1.06, 6.12, 0.0], [3.16, 7.74, 1.36], [3.16, 7.74, 25.71], [5.27, 6.12, 0.0], [7.38, 7.74, 1.36], [7.38, 7.74, 25.71], [-3.16, 8.68, 0.0], [-1.06, 10.3, 1.26], [-1.06, 10.3, 25.81], [1.06, 3.52, 0.0], [3.16, 5.14, 1.26], [3.16, 5.14, 25.81], [1.06, 8.68, 0.0], [3.16, 10.3, 1.26], [3.16, 10.3, 25.81], [5.27, 8.68, 0.0], [7.38, 10.3, 1.26], [7.38, 10.3, 25.81], [-3.16, 9.45, 2.52], [-1.06, 6.07, 3.75], [-3.16, 7.78, 4.92], [-1.06, 9.54, 6.17], [-3.16, 6.09, 7.38], [-1.07, 7.84, 8.61], [-3.14, 9.58, 9.78], [-1.05, 6.18, 11.01], [-3.01, 8.1, 12.12], [-1.08, 9.5, 13.48], [-3.1, 7.71, 14.87], [-1.01, 5.98, 16.01], [-3.14, 9.4, 17.24], [-1.03, 7.71, 18.45], [-3.15, 5.97, 19.69], [-1.06, 9.45, 20.9], [-3.16, 7.7, 22.14], [-1.05, 6.01, 23.32], [-3.16, 9.42, 24.55], [1.05, 4.29, 2.52], [3.16, 0.9, 3.74], [1.05, 2.61, 4.92], [3.16, 4.37, 6.16], [1.04, 0.92, 7.35], [3.16, 2.66, 8.58], [1.07, 4.41, 9.78], [3.0, 0.98, 10.82], [1.02, 2.72, 12.14], [3.22, 4.17, 13.49], [1.01, 2.42, 14.86], [3.3, 0.85, 16.1], [1.06, 4.2, 17.28], [3.2, 2.52, 18.44], [1.06, 0.78, 19.71], [3.17, 4.27, 20.88], [1.06, 2.53, 22.14], [3.17, 0.85, 23.32], [1.06, 4.25, 24.55], [1.05, 9.45, 2.51], [3.16, 6.07, 3.75], [1.05, 7.78, 4.92], [3.15, 9.53, 6.14], [1.05, 6.08, 7.37], [3.17, 7.84, 8.62], [1.07, 9.59, 9.82], [3.16, 6.15, 10.97], [1.07, 7.85, 12.18], [3.19, 9.25, 13.56], [1.05, 7.42, 14.84], [3.17, 5.97, 16.02], [1.06, 9.33, 17.46], [3.15, 7.7, 18.48], [1.07, 5.92, 19.7], [3.17, 9.44, 20.91], [1.06, 7.68, 22.18], [3.16, 6.01, 23.32], [1.05, 9.42, 24.55], [5.27, 9.46, 2.52], [7.37, 6.07, 3.74], [5.26, 7.78, 4.92], [7.38, 9.54, 6.17], [5.28, 6.08, 7.37], [7.35, 7.85, 8.57], [5.24, 9.58, 9.8], [7.4, 6.15, 11.03], [5.27, 7.94, 12.17], [7.37, 9.48, 13.51], [5.22, 7.69, 14.93], [7.28, 6.05, 16.07], [5.27, 9.39, 17.29], [7.38, 7.7, 18.44], [5.28, 5.96, 19.7], [7.4, 9.44, 20.89], [5.27, 7.7, 22.15], [7.38, 6.02, 23.32], [5.28, 9.42, 24.55], [-3.17, 6.86, 2.46], [-1.06, 8.64, 3.73], [-3.17, 10.37, 4.93], [-1.06, 6.95, 6.17], [-3.16, 8.66, 7.37], [-1.07, 5.25, 8.63], [-3.18, 6.98, 9.86], [-0.97, 8.77, 11.06], [-1.06, 6.87, 13.49], [-3.14, 5.08, 14.84], [-0.93, 8.64, 15.94], [-3.09, 6.84, 17.24], [-1.05, 5.11, 18.46], [-3.15, 8.55, 19.68], [-1.04, 6.85, 20.9], [-3.16, 10.29, 22.14], [-1.06, 8.59, 23.33], [-3.16, 6.83, 24.61], [1.05, 1.7, 2.45], [3.16, 3.48, 3.73], [1.05, 5.2, 4.93], [3.16, 1.78, 6.16], [1.05, 3.5, 7.36], [3.16, 0.06, 8.55], [0.99, 1.83, 9.78], [3.19, 3.52, 11.06], [1.17, 0.21, 12.53], [4.34, 0.94, 12.79], [3.06, -1.72, 15.97], [3.16, 3.36, 15.94], [1.07, 1.6, 17.23], [3.17, -0.05, 18.46], [1.06, 3.34, 19.68], [3.17, 1.69, 20.9], [1.06, 5.11, 22.13], [3.17, 3.42, 23.32], [1.06, 1.66, 24.61], [1.05, 6.86, 2.46], [3.16, 8.64, 3.73], [1.04, 10.37, 4.92], [3.16, 6.95, 6.17], [1.05, 8.66, 7.37], [3.17, 5.24, 8.59], [1.06, 7.0, 9.79], [3.16, 8.78, 11.11], [1.07, 5.27, 12.26], [3.17, 6.78, 13.5], [1.09, 4.97, 14.77], [1.06, 6.8, 17.26], [3.17, 5.09, 18.44], [1.06, 8.51, 19.77], [3.17, 6.85, 20.9], [1.06, 10.29, 22.14], [3.17, 8.59, 23.33], [1.05, 6.82, 24.62], [5.27, 6.86, 2.45], [7.38, 8.65, 3.74], [5.27, 10.37, 4.93], [7.37, 6.96, 6.15], [5.25, 8.68, 7.35], [7.39, 5.25, 8.6], [5.28, 7.0, 9.8], [7.38, 8.76, 11.04], [5.26, 5.38, 12.23], [7.27, 6.94, 13.5], [5.28, 5.13, 14.79], [7.4, 8.56, 15.98], [5.22, 6.84, 17.28], [7.4, 5.13, 18.45], [5.28, 8.55, 19.71], [7.38, 6.86, 20.9], [5.28, 10.29, 22.14], [7.38, 8.59, 23.33], [5.27, 6.83, 24.61], [-7.29, 4.82, 14.94]]}, "notes_on_the_results": {"doubts": ["For S in place of Ru, with one Ru vacancy, at the boundary: its lowest form has an atom on another element's site, and might come apart. Such forms weren't sought systematically, so other cells may have one that was missed. In r²SCAN, at the relaxations' settings, it lies 0.19 eV under the lowest relaxed form with none, from which its barriers would be that much lower.", "For S in place of Ru, with one Ru vacancy, at the boundary: its route along [1-10] passes a form with an atom on another element's site, and such routes weren't sought systematically.", "For S in place of Ru, with one Ru vacancy, at the boundary: its route along [11-1] passes a form with an atom on another element's site, and such routes weren't sought systematically.", "For S in place of Ru, with one Ru vacancy, in the perfect crystal: its lowest form has an atom on another element's site, and might come apart. Such forms weren't sought systematically, so other cells may have one that was missed. In r²SCAN, at the relaxations' settings, it lies 0.37 eV under the lowest relaxed form with none, from which its barriers would be that much lower.", "For S in place of Ru, with one Ru vacancy, in the perfect crystal: its route in any direction passes a form with an atom on another element's site, and such routes weren't sought systematically."]}, "run_times": ["search for forms and paths on the learned potential PET-MAD, 3 runs (175 atoms): 31 to 5,147 s each on 16 vCPUs (AMD EPYC, AMD EPYC 9755, Intel Xeon).", "r²SCAN relaxations of forms, paths and saddles in the DFT code, 51 runs (127 to 175 atoms): 177 to 5,298 s each on 8 vCPUs (AMD EPYC, Intel Xeon).", "search for forms and paths on the learned potential PET-MAD, 22 runs (127 to 175 atoms): 2 to 554 s each on 8 vCPUs (AMD EPYC, AMD EPYC 9755, Intel Xeon).", "r²SCAN relaxations of forms, paths and saddles in the DFT code, 37 runs (175 atoms): 11 to 49 s each on one H100.", "force constants on the learned potential PET-MAD, from which DFT's optimiser starts, 28 runs (175 atoms): 34 to 75 s each on 8 vCPUs (AMD EPYC, AMD EPYC 9755, Intel Xeon).", "r²SCAN single point, with a search for lower electronic states, in the DFT code, 22 runs (127 to 432 atoms): 32 to 202 s each on one H100.", "r²SCAN single point, with a search for lower electronic states, in the DFT code, 3 runs (175 atoms): 5,581 to 9,175 s each on 16 vCPUs (Intel Xeon, Intel Xeon Platinum 8488C).", "PBEsol stresses of the perfect crystal, for its lattice, in the DFT code (2 atoms): 5 s on 16 vCPUs (AMD EPYC).", "PBEsol single point, with a search for lower electronic states, in the DFT code, 8 runs (127 to 176 atoms): 19 to 29 s each on one H100.", "RPBE stresses of the perfect crystal, for its lattice, in the DFT code (2 atoms): 5 s on 16 vCPUs (AMD EPYC).", "RPBE single point, with a search for lower electronic states, in the DFT code, 7 runs (127 to 175 atoms): 22 to 31 s each on one H100.", "r²SCAN single point, with a search for lower electronic states, in the DFT code, 2 runs (128 to 176 atoms): 28 to 91 s each on one H200.", "RPBE single point, with a search for lower electronic states, in the DFT code, 2 runs (128 to 176 atoms): 17 to 20 s each on one H200.", "PBEsol single point, with a search for lower electronic states, in the DFT code (128 atoms): 17 s on one H200.", "r²SCAN relaxation (127 atoms): 116 s on 8 vCPUs (AMD EPYC).", "r²SCAN relaxation (431 atoms): 17 s on one H100."]}